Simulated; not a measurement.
{"material": "Pm-3m CsPbF₃(110) on P6₃mc CdS(11-20)", "family": "junctions of semiconductors and insulators", "design": {"substrate": "CdS", "film": "CsPbF3", "fit": 1}, "method": "One abrupt interface between two stoichiometric slabs in vacuum, at 0 K, with the film strained to the substrate. Indices are on the axes of each space group's standard setting. Each crystal was relaxed beforehand in r²SCAN+rVV10 in VASP. The learned potential PET-MAD ranked its faces and endings, and with D3 chose the arrangement, and but for magnetic metals and some other magnets set the film's thinning and inner displacements and each slab's far face, which DFT holds as they are. r²SCAN+rVV10 in our DFT code (PAW, 480 eV, dipole correction) relaxed up to 6 Å on each side of the interface, and the same atoms of each slab alone, for up to three pairs of endings. The values are those of the pair with the highest work of separation less the cost of its two cuts, which is the potential's less what the bare slabs gain in DFT. Band edges are those of the unstrained bulk crystals in HSE06, plus any spin–orbit shift, lined up by the atoms' potentials in each slab's middle, and followed to the interface along any field there. The spin–orbit shifts of CsPbF₃ are HSE06's own, on that build. They're how far the whole zone's edges move, against the mean potential, when the coupling is turned on. The spin–orbit shifts of CdS are from r²SCAN in VASP.", "check_against_measurements": {"summary": "The valence offsets were compared with published measurements on 103 pairs, whatever face was measured, and the conduction offsets on 40, many of them derived from measured gaps. They were 0.91 and 0.93 eV off (root mean square). Half of the valence offsets were within 0.38 eV, but 19 missed by over 1 eV, and the worst by 3.9 eV. Sorted afterwards, those with a face that is said to be made neutral by a partly filled plane, or with a warning of a field, did no better than predicting no change, and those with a gap of over 6 eV were about 1.2 eV off. The work and the dipole are unchecked. About a fifth of the library was added after this comparison: most of its magnets, ordered alloys and semimetals, every crystal of over 24 atoms, and those with Pr, Nd or a noble gas.", "properties": {"valence offset": {"bar": "missed, with a mean error in a change of 0.92 eV, against a bar of 0.35 and 1.76 for predicting no change", "least_change_taken_as_resolved": "0.95 eV"}, "conduction offset": {"bar": "missed, with a mean error in a change of 0.70 eV, against a bar of 0.35 and 1.42 for predicting no change", "least_change_taken_as_resolved": "0.95 eV"}}}, "warnings": ["Nothing tests how far the two crystals would react in time, or whether this interface could be grown. Other faces, endings or oxygen contents can give very different values."], "caution": "Some of these results are doubtful; see the notes after them.", "substrate": {"formula": "CdS", "space_group": "P6_3mc", "lattice_lengths_A": [4.149, 4.149, 6.761], "face": "(11-20)", "cells_in_the_ending": 1, "outer_planes_before_relaxing": "Cd₂S₂, Cd₂S₂ at 2.1 Å", "on_the_relaxed_bare_face": "each element's outermost atom lies at a depth of 0.0 Å for S and 0.6 Å for Cd", "hse06_gap_eV": 2.19, "r2scan_rvv10_gap_without_spin_orbit_coupling_eV": 1.59, "spin_orbit_coupling_included": true, "bare_ionisation_energy_eV": 6.67, "bare_electron_affinity_eV": 4.48}, "film": {"formula": "CsPbF3", "space_group": "Pm-3m", "lattice_lengths_A": [4.801, 4.801, 4.801], "face": "(110)", "cells_in_the_ending": 1, "outer_planes_before_relaxing": "F, CsPbF at 1.7 Å (the cut goes through a plane of F₂, and leaves it partly filled, with F)", "on_the_relaxed_bare_face": "each element's outermost atom lies at a depth of 0.0 Å for F, 0.7 Å for Pb and 1.0 Å for Cs", "note": "The lattice lengths are the unstrained crystal's, and the bare levels the strained film's.", "hse06_gap_eV": 2.59, "r2scan_rvv10_gap_without_spin_orbit_coupling_eV": 3.04, "spin_orbit_coupling_included": true, "bare_ionisation_energy_eV": 4.86, "bare_electron_affinity_eV": 2.27}, "fit": "3 cells of CsPbF₃(110) on 2 of CdS(11-20), with [1-10] along [0001], in 97.2 Å² and 162 atoms; the film is strained by −0.2% and −0.4% in the plane and +0.5% along its normal", "values": {"valence_offset_eV": 0.33, "conduction_offset_eV": 0.73, "work_of_separation_J_per_m2": 0.47, "shortest_distance_across_A": 2.24, "interface_dipole_eV": -1.49, "alignment": "staggered (type II), with the lower conduction edge in CdS and the higher valence edge in CsPbF₃"}, "standard_errors": {}, "definitions": {"valence_offset_eV": "The film's valence edge less the substrate's.", "conduction_offset_eV": "The film's conduction edge less the substrate's.", "work_of_separation_J_per_m2": "The energy to part the interface into two relaxed slabs, with the film still strained.", "shortest_distance_across_A": "The shortest distance between an atom of the substrate and one of the film.", "interface_dipole_eV": "How far joining raises the film's levels against the substrate's, from where a common vacuum level puts them."}, "search": ["the learned potential PET-MAD, with D3's dispersion, relaxed 32 placings, and has a work of separation of 0.49 J/m² for this one", "CdS ends, before relaxing and in one cell of its face, in Cd₂S₂, Cd₂S₂ at 2.1 Å", "CsPbF₃ ends, before relaxing and in one cell of its face, in F, CsPbF at 1.7 Å (the cut goes through a plane of F₂, and leaves it partly filled, with F)"], "other_endings": [], "bonding": "shortest distance across 2.24 Å (F–Cd, the film's atom first); contacts within 1.17 times their covalent radii and 0.7 Å of both atoms' shortest: F–Cd 3.1 per nm² at 2.24–2.25 Å, Cs–S 3.1 per nm² at 3.48–3.88 Å, Cs–Cd 1.0 per nm² at 4.14 Å", "structure": {"cell_A": [[6.761, 0.0, 0.0], [0.0, 14.373, 0.0], [0.0, 0.0, 50.4]], "symbols": "Cd Cd S S Cd Cd S S Cd Cd S S Cd Cd S S Cd Cd S S Cd Cd S S Cd Cd S S Cd Cd S S Cd Cd S S Cd Cd S S Cd Cd S S Cd Cd S S Cd Cd S S Cd Cd S S Cd Cd S S Cd Cd S S Cd Cd S S Cd Cd S S F Cs Pb F F F Cs Pb F F F Cs Pb F F F Cs Pb F F F Cs Pb F F F Cs Pb F F F Cs Pb F F F Cs Pb F F F Cs Pb F F F Cs Pb F F F Cs Pb F F F Cs Pb F F F Cs Pb F F F Cs Pb F F F Cs Pb F F F Cs Pb F F F Cs Pb F F F Cs Pb F F", "substrate_atoms": 72, "positions_from_the_learned_potential_A": [[6.43, 4.38, 7.13], [3.05, 2.8, 7.13], [4.12, 4.92, 6.52], [0.74, 2.27, 6.52], [6.75, 1.17, 8.64], [3.37, 6.02, 8.64], [4.19, 1.24, 8.74], [0.81, 5.95, 8.74], [6.74, 4.77, 10.83], [3.36, 2.42, 10.83], [4.19, 4.81, 10.76], [0.81, 2.37, 10.76], [0.0, 1.2, 12.86], [3.38, 5.99, 12.86], [4.22, 1.2, 12.86], [0.84, 5.99, 12.86], [0.0, 4.79, 14.93], [3.38, 2.4, 14.93], [4.22, 4.79, 14.93], [0.84, 2.4, 14.93], [0.0, 1.2, 17.01], [3.38, 5.99, 17.01], [4.22, 1.2, 17.01], [0.84, 5.99, 17.01], [6.74, 4.73, 19.02], [3.37, 2.4, 19.06], [4.19, 4.8, 19.1], [0.82, 2.35, 19.11], [6.75, 1.27, 21.28], [3.37, 5.97, 21.22], [4.18, 1.28, 21.19], [0.83, 5.93, 21.07], [6.59, 4.7, 23.02], [3.15, 2.71, 22.98], [4.12, 4.99, 23.39], [0.69, 2.38, 23.41], [6.43, 11.57, 7.13], [3.05, 9.99, 7.13], [4.12, 12.1, 6.52], [0.74, 9.46, 6.52], [6.75, 8.35, 8.64], [3.37, 13.21, 8.64], [4.19, 8.43, 8.74], [0.81, 13.13, 8.74], [6.74, 11.95, 10.83], [3.36, 9.6, 10.83], [4.19, 12.0, 10.76], [0.81, 9.56, 10.76], [0.0, 8.38, 12.86], [3.38, 13.18, 12.86], [4.22, 8.38, 12.86], [0.84, 13.18, 12.86], [0.0, 11.98, 14.93], [3.38, 9.58, 14.93], [4.22, 11.98, 14.93], [0.84, 9.58, 14.93], [0.0, 8.38, 17.01], [3.38, 13.18, 17.01], [4.22, 8.38, 17.01], [0.84, 13.18, 17.01], [6.75, 12.02, 19.07], [3.36, 9.63, 19.0], [4.2, 12.02, 19.12], [0.82, 9.62, 19.07], [0.01, 8.31, 21.1], [3.38, 13.25, 21.22], [4.22, 8.37, 21.03], [0.82, 13.23, 21.14], [6.64, 11.67, 22.85], [3.09, 9.95, 22.56], [4.16, 12.03, 23.3], [0.8, 9.37, 23.22], [4.51, 1.9, 43.88], [5.7, 13.88, 42.86], [2.38, 1.9, 43.16], [2.49, 13.88, 42.76], [0.57, 1.89, 41.44], [3.5, 1.9, 41.24], [2.15, 13.88, 39.7], [5.55, 1.9, 39.75], [5.58, 13.88, 39.53], [3.82, 1.91, 38.09], [0.45, 1.89, 38.05], [5.5, 13.88, 36.36], [2.13, 1.9, 36.36], [2.08, 13.88, 36.36], [0.44, 1.91, 34.67], [3.83, 1.89, 34.63], [2.12, 13.88, 32.95], [5.52, 1.9, 32.94], [5.46, 13.88, 32.95], [3.82, 1.91, 31.26], [0.45, 1.89, 31.22], [5.54, 13.9, 29.6], [2.19, 1.9, 29.55], [2.16, 13.9, 29.81], [0.52, 1.86, 27.83], [4.17, 1.94, 27.94], [2.26, 13.98, 26.28], [5.6, 1.89, 26.11], [5.39, 13.85, 26.62], [3.52, 1.89, 25.04], [4.51, 6.69, 43.88], [5.7, 4.3, 42.86], [2.38, 6.69, 43.16], [2.49, 4.3, 42.76], [0.57, 6.68, 41.44], [3.5, 6.69, 41.24], [2.15, 4.3, 39.7], [5.55, 6.69, 39.75], [5.58, 4.3, 39.53], [3.82, 6.7, 38.09], [0.45, 6.68, 38.05], [5.5, 4.29, 36.36], [2.13, 6.69, 36.36], [2.08, 4.3, 36.36], [0.44, 6.7, 34.67], [3.83, 6.68, 34.63], [2.12, 4.29, 32.95], [5.52, 6.69, 32.94], [5.46, 4.3, 32.95], [3.82, 6.7, 31.26], [0.45, 6.68, 31.22], [5.55, 4.28, 29.56], [2.15, 6.68, 29.54], [2.14, 4.31, 29.8], [0.36, 6.63, 27.7], [3.95, 6.61, 27.9], [2.24, 4.25, 26.43], [5.54, 6.61, 26.04], [5.53, 4.29, 26.59], [0.61, 5.92, 24.76], [4.51, 11.49, 43.88], [5.7, 9.09, 42.86], [2.38, 11.48, 43.16], [2.49, 9.09, 42.76], [0.57, 11.48, 41.44], [3.5, 11.48, 41.24], [2.15, 9.09, 39.7], [5.55, 11.49, 39.75], [5.58, 9.09, 39.53], [3.82, 11.49, 38.09], [0.45, 11.47, 38.05], [5.5, 9.09, 36.36], [2.13, 11.48, 36.36], [2.08, 9.09, 36.36], [0.44, 11.49, 34.67], [3.83, 11.47, 34.63], [2.12, 9.09, 32.95], [5.52, 11.48, 32.94], [5.46, 9.09, 32.95], [3.82, 11.49, 31.26], [0.45, 11.47, 31.22], [5.49, 9.07, 29.56], [2.14, 11.51, 29.56], [2.17, 9.09, 29.69], [0.33, 11.52, 27.85], [3.91, 11.45, 27.94], [1.99, 9.11, 26.45], [5.52, 11.52, 26.16], [5.74, 9.05, 26.59], [0.66, 12.16, 24.91]], "relaxed_positions_A": [[6.43, 4.38, 7.13], [3.05, 2.8, 7.13], [4.12, 4.92, 6.52], [0.74, 2.27, 6.52], [6.75, 1.17, 8.64], [3.37, 6.02, 8.64], [4.19, 1.24, 8.74], [0.81, 5.95, 8.74], [6.74, 4.77, 10.83], [3.36, 2.42, 10.83], [4.19, 4.81, 10.76], [0.81, 2.37, 10.76], [0.0, 1.2, 12.86], [3.38, 5.99, 12.86], [4.22, 1.2, 12.86], [0.84, 5.99, 12.86], [0.0, 4.79, 14.93], [3.38, 2.4, 14.93], [4.22, 4.79, 14.93], [0.84, 2.4, 14.93], [0.0, 1.2, 17.01], [3.38, 5.99, 17.01], [4.22, 1.2, 17.01], [0.84, 5.99, 17.01], [6.74, 4.74, 19.03], [3.36, 2.4, 19.06], [4.2, 4.8, 19.09], [0.82, 2.35, 19.11], [6.74, 1.28, 21.27], [3.36, 5.97, 21.22], [4.19, 1.28, 21.19], [0.83, 5.94, 21.08], [6.59, 4.7, 23.04], [3.16, 2.71, 22.99], [4.12, 4.99, 23.39], [0.71, 2.39, 23.4], [6.43, 11.57, 7.13], [3.05, 9.99, 7.13], [4.12, 12.1, 6.52], [0.74, 9.46, 6.52], [6.75, 8.35, 8.64], [3.37, 13.21, 8.64], [4.19, 8.43, 8.74], [0.81, 13.13, 8.74], [6.74, 11.95, 10.83], [3.36, 9.6, 10.83], [4.19, 12.0, 10.76], [0.81, 9.56, 10.76], [0.0, 8.38, 12.86], [3.38, 13.18, 12.86], [4.22, 8.38, 12.86], [0.84, 13.18, 12.86], [0.0, 11.98, 14.93], [3.38, 9.58, 14.93], [4.22, 11.98, 14.93], [0.84, 9.58, 14.93], [0.0, 8.38, 17.01], [3.38, 13.18, 17.01], [4.22, 8.38, 17.01], [0.84, 13.18, 17.01], [6.74, 12.01, 19.08], [3.37, 9.63, 19.01], [4.2, 12.02, 19.12], [0.83, 9.62, 19.06], [0.01, 8.32, 21.1], [3.38, 13.26, 21.21], [4.22, 8.37, 21.05], [0.82, 13.23, 21.14], [6.64, 11.69, 22.88], [3.08, 9.96, 22.58], [4.16, 12.05, 23.29], [0.79, 9.38, 23.23], [4.51, 1.9, 43.85], [5.69, 13.88, 42.82], [2.38, 1.9, 43.13], [2.49, 13.88, 42.73], [0.56, 1.89, 41.41], [3.5, 1.9, 41.21], [2.14, 13.89, 39.67], [5.55, 1.9, 39.72], [5.58, 13.88, 39.5], [3.81, 1.91, 38.06], [0.45, 1.89, 38.02], [5.49, 13.88, 36.33], [2.13, 1.9, 36.33], [2.08, 13.88, 36.33], [0.43, 1.91, 34.64], [3.83, 1.89, 34.6], [2.11, 13.88, 32.92], [5.51, 1.9, 32.91], [5.46, 13.88, 32.91], [3.81, 1.91, 31.23], [0.45, 1.89, 31.19], [5.54, 13.9, 29.59], [2.18, 1.9, 29.55], [2.17, 13.91, 29.82], [0.47, 1.86, 27.85], [4.17, 1.93, 27.93], [2.26, 13.97, 26.31], [5.58, 1.88, 26.12], [5.39, 13.85, 26.63], [3.5, 1.88, 25.05], [4.51, 6.7, 43.85], [5.69, 4.3, 42.82], [2.38, 6.69, 43.13], [2.49, 4.3, 42.73], [0.56, 6.69, 41.41], [3.5, 6.69, 41.21], [2.14, 4.3, 39.67], [5.55, 6.7, 39.72], [5.58, 4.3, 39.5], [3.81, 6.7, 38.06], [0.45, 6.68, 38.02], [5.49, 4.3, 36.33], [2.13, 6.69, 36.33], [2.08, 4.3, 36.33], [0.43, 6.7, 34.64], [3.83, 6.68, 34.6], [2.11, 4.3, 32.92], [5.51, 6.69, 32.91], [5.46, 4.3, 32.91], [3.81, 6.7, 31.23], [0.45, 6.68, 31.19], [5.55, 4.28, 29.56], [2.16, 6.68, 29.54], [2.15, 4.32, 29.81], [0.36, 6.62, 27.68], [3.97, 6.61, 27.91], [2.23, 4.24, 26.45], [5.54, 6.61, 26.05], [5.52, 4.29, 26.59], [0.61, 5.91, 24.77], [4.51, 11.49, 43.85], [5.69, 9.09, 42.82], [2.38, 11.48, 43.13], [2.49, 9.09, 42.73], [0.56, 11.48, 41.41], [3.5, 11.49, 41.21], [2.14, 9.09, 39.67], [5.55, 11.49, 39.72], [5.58, 9.09, 39.5], [3.81, 11.49, 38.06], [0.45, 11.47, 38.02], [5.49, 9.09, 36.33], [2.13, 11.49, 36.33], [2.08, 9.09, 36.33], [0.43, 11.49, 34.64], [3.83, 11.47, 34.6], [2.11, 9.09, 32.92], [5.51, 11.49, 32.91], [5.46, 9.09, 32.91], [3.81, 11.49, 31.23], [0.45, 11.47, 31.19], [5.5, 9.07, 29.55], [2.15, 11.52, 29.56], [2.18, 9.1, 29.71], [0.31, 11.51, 27.84], [3.94, 11.43, 27.95], [2.0, 9.09, 26.48], [5.53, 11.5, 26.18], [5.77, 9.05, 26.6], [0.67, 12.17, 24.92]], "largest_force_eV_per_A": 0.073}, "notes_on_the_results": {"warnings": ["CsPbF₃'s bare levels, and so the dipole, are those of its partly filled plane, and may be far from a real surface's. So may the line-up, where the crystals hardly bond.", "The joined cell has rearranged, moving an atom of F in CsPbF₃ by 3.1 Å, and another search could end elsewhere.", "Alone, the slab of CsPbF₃ has rearranged, moving an atom of F by 1.3 Å. Its bare levels are that slab's, and the work is measured against it.", "The comparison with measurements had no search of the whole zone, and took every spin–orbit shift from r²SCAN, so it doesn't test how the edges of CsPbF₃ are found here."]}, "run_times": ["structure search with the learned potential PET-MAD and D3 (162 atoms): 235 s on 16 vCPUs (AMD EPYC).", "r²SCAN+rVV10 potentials and edges of a bulk crystal in our DFT code, 2 runs (4 to 5 atoms): 5 s each on 16 vCPUs (AMD EPYC, Intel Xeon).", "HSE06 band edges of a bulk crystal in our DFT code, 2 runs (4 to 5 atoms): 5 to 23 s each on 16 vCPUs (AMD EPYC, Intel Xeon).", "r²SCAN+rVV10 relaxation of a slab in our DFT code, 3 runs (72 to 162 atoms): 50 to 585 s each on 16 vCPUs (AMD EPYC, Intel Xeon).", "r²SCAN+rVV10 single point of a slab in our DFT code, 3 runs (72 to 162 atoms): 37 to 400 s each on 16 vCPUs (AMD EPYC, Intel Xeon).", "HSE06 band edges of CdS, at listed points and over the zone, in our DFT code (4 atoms): 12 s on 16 vCPUs (AMD EPYC).", "HSE06 band edges of CsPbF₃, at listed points and over the zone, in our DFT code (5 atoms): 9 s on 16 vCPUs (AMD EPYC).", "HSE06 band edges of CsPbF₃ over the zone, without and with spin–orbit coupling, each started from r²SCAN, in our DFT code (5 atoms): 24 s on 16 vCPUs (Intel Xeon)."]}